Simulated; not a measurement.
{"formula": "Ba2Cu3F12", "space_group": "P-1", "property": "altermagnetism and spin splitting", "method": {"name": "r²SCAN", "program": "dft", "known_error": "Its classing of a given order agreed with a second analysis for all 137 antiferromagnets in our tests, so it is as sure as the calculated order and structure."}, "notes": ["The remaining notes are on the crystal's structure and ground state.", "r²SCAN can choose the wrong magnetic order, or give one to a crystal that really has none."], "caution": "The crystal's structure or ground state is in some doubt; see the notes after the results.", "values": {"is_altermagnet": false, "largest_spin_moment_within_a_sphere_μB": 1.08}, "structure": {"cell": {"a": 5.268, "b": 6.831, "c": 7.389, "alpha": 64.28, "beta": 71.01, "gamma": 73.35}, "sites": [["Ba", "2i", 0.2093, 0.2943, 0.2581], ["Cu", "1a", 0, 0, 0], ["Cu", "2i", 0.44, 0.7227, 0.337], ["F", "2i", 0.0503, 0.7179, 1.0001], ["F", "2i", 0.1066, 0.8861, 0.2586], ["F", "2i", 0.254, 0.4637, 0.5418], ["F", "2i", 0.3771, 0.0311, 0.8401], ["F", "2i", 0.3206, 0.8453, 0.5389], ["F", "2i", 0.4686, 0.4074, 0.8554]], "relaxed_in": "r²SCAN", "starting_structure": "a guess, made by putting other elements into another crystal's structure, and relaxing or resizing it with learned potentials"}, "ground_state": {"method": "r²SCAN", "program": "dft", "energy_above_hull_meV_per_atom": 0, "magnetic_order": "antiferromagnetic"}, "notes_on_the_results": {"notes": ["In the calculated order, spins are parallel out to 3.00 Å, and opposed in all of the Cu1–Cu2 pairs at 3.51 Å and in none at 3.58 Å. An element's sites are numbered as they come in the structure. The real crystal's pattern can be another.", "It isn't an altermagnet, since a translation takes one spin's atoms to the other's, which makes the two spins' bands the same at every k-point. None of the orders that were searched is one.", "The remaining notes are on the crystal's structure and ground state.", "Without a U, the gap in r²SCAN of a compound with moments on an open d shell can be several times too narrow."]}}